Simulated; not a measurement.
{"material": "Pnma Ni₂Si(100) on Ima2 Ca₂Al₂O₅(110)", "family": "metals on semiconductors and insulators", "design": {"substrate": "Ca2Al2O5", "film": "Ni2Si", "fit": 1}, "method": "One abrupt interface between two stoichiometric slabs in vacuum, at 0 K, with the film strained to the substrate. Indices are on the axes of each space group's standard setting. Each crystal was relaxed beforehand in r²SCAN+rVV10 in VASP. The learned potential PET-MAD ranked its faces and endings, and with D3 chose the arrangement, and but for magnetic metals and some other magnets set the film's thinning and inner displacements and each slab's far face, which DFT holds as they are. r²SCAN+rVV10 in our DFT code (PAW, 480 eV, dipole correction) relaxed up to 6 Å on each side of the interface, and the same atoms of each slab alone, for up to three pairs of endings. The values are those of the pair with the highest work of separation less the cost of its two cuts, which is the potential's less what the bare slabs gain in DFT. Band edges are those of the unstrained bulk crystals in HSE06, plus any spin–orbit shift from r²SCAN in VASP, lined up by the atoms' potentials in each slab's middle, and followed to the interface along any field there.", "check_against_measurements": {"summary": "The barriers were compared with published measurements on 249 pairs, whatever face was measured and with a pair's two barriers related by its measured gap, and were 0.45 eV off for electrons and 0.53 for holes (root mean square), with the largest misses on wide gaps. Their differences between two substrates under one metal beat predicting none, though for electrons only narrowly without the gaps of over 5 eV, but those between two metals on one substrate didn't: they were 0.44 eV off against 0.38, though 70% of those measured at 0.2 eV or more had the right sign. The works were compared with those of 62 pairs, mostly from liquid drops on ceramics or glass and then raised by 28% (the median by which the solid metals' calculated surface energies exceed their liquids' measured surface tensions), and were 0.76 J/m² too high on average, most of all on nitrides, SiC and diamond, and their differences were worse than predicting none (1.04 against 0.54 J/m²). The dipole is unchecked. Where two metals' barriers were calculated to differ by 0.65 eV or more, the measured difference was typically a third of that, so a ranking of metals is the calculation's, and may not hold in real contacts. The 25 electron barriers that were calculated at 0.6 eV or less, with 1.5 eV or more for holes, were 0.5 eV too low on average. About a fifth of the library was added after this comparison: most of its magnets, ordered alloys and semimetals, every crystal of over 24 atoms, and those with Pr, Nd or a noble gas. Eleven electron barriers with those metals, seven of them Cr's, were then 0.77 eV off, or 0.43 without Cr on BN, which was 2.2 eV too low. Three more were stopped unfinished.", "properties": {"electron barrier": {"bar": "missed, with an error in a change of substrate of 0.63 eV, against a bar of 0.40 and 1.31 for predicting no change", "least_change_taken_as_resolved": "0.65 eV"}, "hole barrier": {"bar": "missed, with an error in a change of substrate of 0.80 eV, against a bar of 0.40 and 1.71 for predicting no change", "least_change_taken_as_resolved": "0.8 eV"}}, "failed": {"a barrier's change between two metals on one substrate": "an error of 0.44 eV, against a bar of 0.40 and 0.38 for predicting no change", "work of separation": "an error in a change of 1.04 J/m², against a bar of 0.45 and 0.54 for predicting no change"}}, "known_limit": "Against measurements of liquid metals on crystals with a gap, this method's works of separation did worse than predicting no change. They are those of ideal, clean faces, and can be many times the measured ones, above all on diamond, SiC and nitrides. Our DFT code often warns that a k-mesh, which is shifted off Γ, lacks the crystal's symmetry. For 107 bulk crystals with that warning, the HSE06 gaps were within 0.1 eV of VASP's. Its effect on the slabs is untested.", "warnings": ["Nothing tests how far the two crystals would react in time, or whether this interface could be grown. Other faces, endings or oxygen contents can give very different values."], "caution": "Some of these results are doubtful; see the notes after them.", "substrate": {"formula": "Ca2Al2O5", "space_group": "Ima2", "lattice_lengths_A": [14.377, 5.391, 5.214], "face": "(110)", "cells_in_the_ending": 2, "outer_planes_before_relaxing": "Al, Ca₂O₂ at 0.4 Å, O₆ at 1.4 Å, Ca₂Al₂ at 1.7 Å", "on_the_relaxed_bare_face": "each element's outermost atom lies at a depth of 0.0 Å for O, 0.2 Å for Ca and 0.5 Å for Al", "hse06_gap_eV": 5.29, "r2scan_rvv10_gap_without_spin_orbit_coupling_eV": 4.25, "spin_orbit_coupling_included": false, "bare_ionisation_energy_eV": 4.97, "bare_electron_affinity_eV": -0.32}, "film": {"formula": "Ni2Si", "space_group": "Pnma", "lattice_lengths_A": [4.913, 3.698, 6.996], "face": "(100)", "cells_in_the_ending": 1, "outer_planes_before_relaxing": "Ni, Ni at 0.4 Å, NiSi at 1.1 Å, NiSi at 1.7 Å", "on_the_relaxed_bare_face": "each element's outermost atom lies at a depth of 0.0 Å for Ni and 0.8 Å for Si", "note": "The lattice lengths are the unstrained crystal's, and the bare levels the strained film's.", "bare_work_function_eV": 4.47}, "fit": "3 cells of Ni₂Si(100) on 2 of Ca₂Al₂O₅(110), with [01-1] along [1-1-1], in 80.1 Å² and 234 atoms; the film is strained by +4.6% and −1.4% in the plane and −1.1% along its normal", "values": {"electron_barrier_eV": 2.9, "hole_barrier_eV": 2.39, "work_of_separation_J_per_m2": 1.56, "shortest_distance_across_A": 1.88, "interface_dipole_eV": 1.89}, "standard_errors": {}, "definitions": {"electron_barrier_eV": "The substrate's conduction edge less the Fermi level.", "hole_barrier_eV": "The Fermi level less the substrate's valence edge.", "work_of_separation_J_per_m2": "The energy to part the interface into two relaxed slabs, with the film still strained.", "shortest_distance_across_A": "The shortest distance between an atom of the substrate and one of the film.", "interface_dipole_eV": "How far joining raises the film's levels against the substrate's, from where a common vacuum level puts them."}, "search": ["the learned potential PET-MAD, with D3's dispersion, relaxed 48 placings of 3 pairs of endings, and has a work of separation of 1.74 J/m² for this one", "Ca₂Al₂O₅(110) is made neutral by a partly filled outer plane, and ends, before relaxing and in 2 cells of its face, in Al, Ca₂O₂ at 0.4 Å, O₆ at 1.4 Å, Ca₂Al₂ at 1.7 Å", "Ni₂Si ends, before relaxing and in one cell of its face, in Ni, Ni at 0.4 Å, NiSi at 1.1 Å, NiSi at 1.7 Å"], "other_endings": ["in the same DFT with Ni₂Si ending in Ni, NiSi at 0.7 Å, NiSi at 1.3 Å, Ni at 2.0 Å, which ranks 0.16 J/m² behind: electron barrier 3.46 eV, hole barrier 1.82 eV, dipole +1.62 eV and work of separation 1.29 J/m², with a bare work function of 4.76 eV for Ni₂Si and Si–O nearest across (its joined cell's furthest atom, of Al, moved 0.53 Å)", "in the same DFT with Ni₂Si ending in NiSi, NiSi at 0.7 Å, Ni at 1.4 Å, Ni at 1.8 Å, which ranks 0.32 J/m² behind: electron barrier 3.43 eV, hole barrier 1.85 eV, dipole +1.54 eV and work of separation 1.24 J/m², with a bare work function of 4.66 eV for Ni₂Si and Si–O nearest across (its joined cell's furthest atom, of Ca, moved 0.56 Å)"], "bonding": "shortest distance across 1.88 Å (Ni–O, the film's atom first); contacts within 1.17 times their covalent radii and 0.7 Å of both atoms' shortest: Ni–O 6.2 per nm² at 1.88–2.14 Å, Ni–Al 2.5 per nm² at 2.47–2.48 Å, Ni–Ca 3.7 per nm² at 3.01–3.40 Å, Si–Ca 2.5 per nm² at 3.27–3.30 Å", "structure": {"cell_A": [[-2.607, 7.677, 0.0], [-10.428, 0.0, 0.0], [0.0, 0.0, 46.08]], "symbols": "Al Ca Ca O O O O O O O O Al Al Ca Ca O O Al Al O O Ca Ca Al Al O O O O O O O O Ca Ca Al Al Ca Ca O O O O O O O O Al Al Ca Ca O O Al Al O O Ca Ca Al Al O O O O O O O O Ca Ca Al Al Ca Ca O O O O O O O O Al Al Ca Ca O O Al Al O O Ca Ca Al Al O O O O O O O O Ca Ca Al Al Ca Ca O O O O O O O O Al Al Ca Ca O O Al Al O O Ca Ca Al Al O O O O O O O O Ca Ca Al Ni Si Si Ni Ni Ni Ni Si Si Ni Ni Ni Ni Si Si Ni Ni Ni Ni Si Si Ni Ni Ni Ni Si Si Ni Ni Ni Ni Si Si Ni Ni Ni Ni Si Si Ni Ni Ni Ni Si Si Ni Ni Ni Ni Si Si Ni Ni Ni Ni Si Si Ni Ni Ni Ni Si Si Ni Ni Ni Ni Si Si Ni Ni Ni Ni Si Si Ni Ni Ni Ni Si Si Ni Ni Ni Ni Si Si Ni Ni Ni", "substrate_atoms": 144, "positions_from_the_learned_potential_A": [[-10.34, 0.57, 7.56], [-7.09, 1.22, 7.31], [-3.1, 1.31, 7.43], [-10.39, 2.18, 7.05], [-5.08, 2.27, 7.15], [-3.83, 7.47, 8.26], [-9.04, 7.23, 8.37], [-11.59, 7.49, 8.16], [-6.42, 7.33, 8.49], [-10.54, 4.96, 8.47], [-4.97, 4.98, 8.55], [-10.73, 3.26, 8.44], [-5.37, 3.31, 8.5], [-7.73, 5.46, 8.68], [-2.57, 5.31, 8.83], [-7.15, 3.1, 8.77], [-2.06, 3.0, 8.74], [-5.14, 6.6, 9.45], [-10.36, 6.59, 9.38], [-9.81, 2.61, 9.83], [-4.55, 2.6, 9.95], [-10.42, 0.45, 10.39], [-5.24, 0.39, 10.16], [-8.03, 2.54, 10.22], [-2.8, 2.52, 10.31], [-7.71, 0.86, 10.5], [-2.33, 0.9, 10.65], [-6.45, 6.0, 10.7], [-11.7, 6.12, 10.62], [-9.09, 5.99, 10.68], [-3.83, 6.1, 10.69], [-7.75, 3.7, 11.51], [-2.48, 3.79, 11.47], [-10.39, 4.21, 11.52], [-5.19, 4.2, 11.54], [-2.55, 5.69, 11.99], [-7.77, 5.64, 11.96], [-10.37, 7.19, 12.37], [-5.24, 7.18, 12.42], [-12.86, 7.64, 12.5], [-7.7, 7.68, 12.42], [-3.87, 5.35, 13.28], [-9.08, 5.35, 13.28], [-11.69, 5.34, 13.3], [-6.47, 5.34, 13.3], [-10.3, 2.94, 13.51], [-5.09, 2.94, 13.51], [-10.63, 1.23, 13.61], [-5.42, 1.23, 13.61], [-7.81, 3.33, 13.84], [-2.59, 3.33, 13.84], [-7.18, 1.11, 13.92], [-1.96, 1.11, 13.92], [-5.16, 4.73, 14.5], [-10.38, 4.73, 14.5], [-9.78, 0.68, 15.07], [-4.57, 0.68, 15.07], [-2.59, 6.13, 15.16], [-7.81, 6.13, 15.16], [-8.03, 0.56, 15.39], [-2.81, 0.56, 15.39], [-10.3, 6.53, 15.49], [-5.09, 6.53, 15.49], [-6.47, 4.13, 15.7], [-11.69, 4.13, 15.7], [-9.08, 4.12, 15.72], [-3.87, 4.12, 15.72], [-7.69, 1.78, 16.59], [-2.48, 1.78, 16.59], [-10.41, 2.3, 16.6], [-5.2, 2.3, 16.6], [-2.56, 3.79, 17.02], [-7.77, 3.79, 17.02], [-10.41, 5.28, 17.44], [-5.2, 5.28, 17.44], [-2.48, 5.79, 17.46], [-7.69, 5.79, 17.46], [-3.87, 3.45, 18.32], [-9.08, 3.45, 18.32], [-1.26, 3.44, 18.35], [-6.47, 3.44, 18.35], [-10.3, 1.04, 18.56], [-5.09, 1.04, 18.56], [-2.81, 7.01, 18.66], [-8.03, 7.01, 18.66], [-7.81, 1.44, 18.88], [-2.59, 1.44, 18.88], [-9.78, 6.89, 18.97], [-4.57, 6.89, 18.97], [-5.16, 2.84, 19.55], [-10.38, 2.84, 19.55], [-12.39, 6.46, 20.12], [-7.18, 6.46, 20.12], [-2.59, 4.24, 20.21], [-7.81, 4.24, 20.21], [-10.63, 6.35, 20.43], [-5.42, 6.35, 20.43], [-10.3, 4.63, 20.54], [-5.09, 4.63, 20.54], [-6.47, 2.23, 20.75], [-1.26, 2.23, 20.75], [-9.08, 2.22, 20.77], [-3.87, 2.22, 20.77], [-10.33, 7.59, 21.61], [-5.08, 7.56, 21.67], [-10.43, 0.38, 21.7], [-5.17, 0.4, 21.68], [-2.55, 1.91, 22.11], [-7.77, 1.91, 22.05], [-10.42, 3.37, 22.44], [-5.19, 3.37, 22.47], [-2.47, 3.84, 22.49], [-7.71, 3.91, 22.45], [-3.84, 1.53, 23.39], [-9.07, 1.62, 23.43], [-1.22, 1.62, 23.47], [-6.48, 1.54, 23.32], [-2.44, 6.74, 23.51], [-7.73, 6.83, 23.67], [-2.78, 5.06, 23.69], [-8.09, 5.12, 23.64], [-10.49, 7.21, 23.82], [-5.17, 7.3, 24.06], [-9.85, 4.96, 23.95], [-4.55, 5.03, 23.94], [-5.21, 1.03, 24.63], [-10.36, 1.17, 24.75], [-1.94, 4.53, 25.22], [-7.23, 4.57, 25.06], [-2.81, 2.34, 25.48], [-7.69, 2.38, 25.2], [-10.6, 4.42, 25.48], [-5.48, 4.4, 25.3], [-9.97, 2.8, 25.81], [-5.21, 2.74, 25.33], [-6.59, 0.4, 25.7], [-1.28, 0.57, 25.83], [-9.16, 0.17, 25.73], [-4.02, 0.5, 25.96], [-10.06, 5.72, 26.52], [-5.14, 5.59, 26.49], [-2.93, 6.28, 26.59], [-7.65, 6.33, 26.44], [-10.43, 7.48, 26.75], [-2.39, 1.38, 39.03], [-4.05, 3.01, 38.98], [-8.04, 4.35, 38.6], [-6.33, 2.68, 38.47], [-4.58, 0.98, 37.95], [-6.15, 5.05, 37.5], [-4.4, 3.34, 36.74], [-2.69, 1.67, 36.75], [-6.62, 2.96, 36.24], [-8.31, 4.61, 36.14], [-4.87, 1.23, 35.49], [-5.79, 4.72, 35.03], [-2.39, 1.37, 34.47], [-4.08, 3.03, 34.3], [-7.99, 4.31, 33.87], [-6.3, 2.65, 33.7], [-4.53, 0.85, 33.08], [-6.22, 5.11, 32.66], [-4.41, 3.3, 32.05], [-2.7, 1.65, 32.02], [-6.61, 2.87, 31.4], [-8.28, 4.58, 31.26], [-4.91, 1.24, 30.58], [-5.84, 4.68, 30.35], [-2.49, 1.46, 29.82], [-4.12, 2.98, 28.99], [-7.98, 4.25, 28.89], [-6.36, 2.55, 28.97], [-4.23, 0.89, 28.03], [-5.78, 4.87, 28.08], [-7.61, 6.5, 39.03], [-6.66, 0.45, 38.98], [-10.65, 1.79, 38.6], [-8.93, 0.13, 38.47], [-9.79, 6.1, 37.95], [-8.76, 2.49, 37.5], [-7.01, 0.78, 36.74], [-7.91, 6.79, 36.75], [-9.22, 0.4, 36.24], [-10.91, 2.05, 36.14], [-10.09, 6.34, 35.49], [-8.4, 2.16, 35.03], [-7.6, 6.48, 34.47], [-6.69, 0.47, 34.3], [-10.6, 1.75, 33.87], [-8.91, 0.09, 33.7], [-9.66, 6.01, 33.11], [-8.79, 2.52, 32.63], [-6.98, 0.75, 32.06], [-7.9, 6.78, 31.81], [-9.18, 0.4, 31.4], [-10.92, 2.03, 31.39], [-10.06, 6.4, 30.72], [-8.51, 2.27, 30.18], [-7.47, 6.41, 29.55], [-6.46, 0.3, 29.09], [-10.68, 1.75, 29.12], [-8.75, 0.16, 29.0], [-9.75, 5.85, 28.44], [-9.25, 2.64, 27.75], [-10.21, 3.94, 39.03], [-11.87, 5.57, 38.98], [-5.44, 6.91, 38.6], [-3.72, 5.24, 38.47], [-1.97, 3.54, 37.95], [-3.55, 7.61, 37.5], [-12.23, 5.89, 36.74], [-10.52, 4.23, 36.75], [-4.01, 5.52, 36.24], [-5.7, 7.17, 36.14], [-2.27, 3.78, 35.49], [-3.19, 7.28, 35.03], [-10.21, 3.92, 34.47], [-11.9, 5.59, 34.3], [-5.38, 6.87, 33.87], [-3.69, 5.21, 33.7], [-1.87, 3.45, 33.15], [-3.6, 7.63, 32.63], [-12.2, 5.9, 32.05], [-10.49, 4.23, 31.98], [-4.0, 5.52, 31.47], [-5.69, 7.16, 31.3], [-2.3, 3.81, 30.8], [-3.18, 7.36, 30.15], [-10.29, 3.93, 29.78], [-11.89, 5.6, 29.38], [-5.28, 6.96, 28.99], [-3.66, 5.15, 29.22], [-1.9, 3.41, 28.46], [-1.65, 0.88, 27.67]], "relaxed_positions_A": [[-10.34, 0.57, 7.56], [-7.09, 1.22, 7.31], [-3.1, 1.31, 7.43], [-10.39, 2.18, 7.05], [-5.08, 2.27, 7.15], [-3.83, 7.47, 8.26], [-9.04, 7.23, 8.37], [-11.59, 7.49, 8.16], [-6.42, 7.33, 8.49], [-10.54, 4.96, 8.47], [-4.97, 4.98, 8.55], [-10.73, 3.26, 8.44], [-5.37, 3.31, 8.5], [-7.73, 5.46, 8.68], [-2.57, 5.31, 8.83], [-7.15, 3.1, 8.77], [-2.06, 3.0, 8.74], [-5.14, 6.6, 9.45], [-10.36, 6.59, 9.38], [-9.81, 2.61, 9.83], [-4.55, 2.6, 9.95], [-10.42, 0.45, 10.39], [-5.24, 0.39, 10.16], [-8.03, 2.54, 10.22], [-2.8, 2.52, 10.31], [-7.71, 0.86, 10.5], [-2.33, 0.9, 10.65], [-6.45, 6.0, 10.7], [-11.7, 6.12, 10.62], [-9.09, 5.99, 10.68], [-3.83, 6.1, 10.69], [-7.75, 3.7, 11.51], [-2.48, 3.79, 11.47], [-10.39, 4.21, 11.52], [-5.19, 4.2, 11.54], [-2.55, 5.69, 11.99], [-7.77, 5.64, 11.96], [-10.37, 7.19, 12.37], [-5.24, 7.18, 12.42], [-12.86, 7.64, 12.5], [-7.7, 7.68, 12.42], [-3.87, 5.35, 13.28], [-9.08, 5.35, 13.28], [-11.69, 5.34, 13.3], [-6.47, 5.34, 13.3], [-10.3, 2.94, 13.51], [-5.09, 2.94, 13.51], [-10.63, 1.23, 13.61], [-5.42, 1.23, 13.61], [-7.81, 3.33, 13.84], [-2.59, 3.33, 13.84], [-7.18, 1.11, 13.92], [-1.96, 1.11, 13.92], [-5.16, 4.73, 14.5], [-10.38, 4.73, 14.5], [-9.78, 0.68, 15.07], [-4.57, 0.68, 15.07], [-2.59, 6.13, 15.16], [-7.81, 6.13, 15.16], [-8.03, 0.56, 15.39], [-2.81, 0.56, 15.39], [-10.3, 6.53, 15.49], [-5.09, 6.53, 15.49], [-6.47, 4.13, 15.7], [-11.69, 4.13, 15.7], [-9.08, 4.12, 15.72], [-3.87, 4.12, 15.72], [-7.69, 1.78, 16.59], [-2.48, 1.78, 16.59], [-10.41, 2.3, 16.6], [-5.2, 2.3, 16.6], [-2.56, 3.79, 17.02], [-7.77, 3.79, 17.02], [-10.41, 5.28, 17.44], [-5.2, 5.28, 17.44], [-2.48, 5.79, 17.46], [-7.69, 5.79, 17.46], [-3.87, 3.45, 18.32], [-9.08, 3.45, 18.32], [-1.26, 3.44, 18.35], [-6.47, 3.44, 18.35], [-10.3, 1.04, 18.56], [-5.09, 1.04, 18.56], [-2.81, 7.01, 18.66], [-8.03, 7.01, 18.66], [-7.81, 1.44, 18.88], [-2.59, 1.44, 18.88], [-9.78, 6.89, 18.97], [-4.57, 6.89, 18.97], [-5.16, 2.84, 19.55], [-10.38, 2.84, 19.55], [-12.39, 6.46, 20.12], [-7.18, 6.46, 20.12], [-2.59, 4.24, 20.21], [-7.81, 4.24, 20.21], [-10.63, 6.35, 20.43], [-5.42, 6.35, 20.43], [-10.3, 4.63, 20.54], [-5.09, 4.63, 20.54], [-6.47, 2.23, 20.75], [-1.26, 2.23, 20.75], [-9.08, 2.22, 20.77], [-3.87, 2.22, 20.77], [-10.32, 7.58, 21.62], [-5.07, 7.56, 21.67], [-10.43, 0.38, 21.69], [-5.17, 0.4, 21.68], [-2.55, 1.91, 22.1], [-7.77, 1.9, 22.05], [-10.41, 3.38, 22.44], [-5.18, 3.37, 22.47], [-2.47, 3.85, 22.5], [-7.71, 3.92, 22.46], [-3.84, 1.52, 23.39], [-9.07, 1.62, 23.43], [-1.22, 1.64, 23.48], [-6.48, 1.53, 23.32], [-2.45, 6.75, 23.53], [-7.71, 6.84, 23.7], [-2.77, 5.07, 23.7], [-8.09, 5.13, 23.65], [-10.5, 7.21, 23.82], [-5.15, 7.29, 24.02], [-9.85, 4.97, 23.97], [-4.54, 5.04, 23.94], [-5.21, 1.03, 24.63], [-10.36, 1.18, 24.76], [-1.92, 4.54, 25.24], [-7.23, 4.57, 25.07], [-2.81, 2.36, 25.39], [-7.68, 2.38, 25.18], [-10.58, 4.42, 25.5], [-5.49, 4.41, 25.29], [-9.94, 2.81, 25.83], [-5.21, 2.75, 25.31], [-6.6, 0.4, 25.7], [-1.29, 0.58, 25.83], [-9.17, 0.17, 25.74], [-4.02, 0.54, 26.01], [-10.04, 5.72, 26.54], [-5.16, 5.59, 26.49], [-2.96, 6.31, 26.57], [-7.63, 6.35, 26.41], [-10.44, 7.49, 26.77], [-2.4, 1.37, 39.09], [-4.05, 3.0, 39.03], [-8.05, 4.34, 38.65], [-6.33, 2.67, 38.53], [-4.59, 0.97, 38.01], [-6.16, 5.04, 37.56], [-4.41, 3.32, 36.79], [-2.7, 1.66, 36.8], [-6.62, 2.95, 36.29], [-8.31, 4.6, 36.2], [-4.88, 1.21, 35.54], [-5.8, 4.71, 35.08], [-2.39, 1.35, 34.52], [-4.09, 3.01, 34.35], [-8.0, 4.29, 33.92], [-6.3, 2.64, 33.76], [-4.5, 0.81, 33.12], [-6.25, 5.12, 32.69], [-4.43, 3.3, 32.13], [-2.72, 1.67, 32.01], [-6.62, 2.86, 31.44], [-8.28, 4.58, 31.27], [-4.93, 1.27, 30.63], [-5.82, 4.64, 30.37], [-2.5, 1.44, 29.83], [-4.15, 3.0, 28.98], [-7.97, 4.24, 28.93], [-6.38, 2.53, 29.01], [-4.28, 0.88, 28.11], [-5.77, 4.85, 28.1], [-7.61, 6.49, 39.09], [-6.66, 0.44, 39.03], [-10.65, 1.78, 38.65], [-8.94, 0.11, 38.53], [-9.8, 6.08, 38.01], [-8.77, 2.48, 37.56], [-7.02, 0.76, 36.79], [-7.91, 6.78, 36.8], [-9.23, 0.39, 36.29], [-10.92, 2.04, 36.2], [-10.09, 6.33, 35.54], [-8.4, 2.15, 35.08], [-7.61, 6.47, 34.52], [-6.69, 0.45, 34.35], [-10.6, 1.73, 33.92], [-8.91, 0.08, 33.76], [-9.64, 5.96, 33.14], [-8.81, 2.54, 32.66], [-6.99, 0.74, 32.11], [-7.92, 6.79, 31.8], [-9.18, 0.39, 31.46], [-10.91, 2.02, 31.38], [-10.09, 6.39, 30.75], [-8.52, 2.24, 30.21], [-7.46, 6.4, 29.58], [-6.45, 0.28, 29.11], [-10.71, 1.7, 29.07], [-8.74, 0.13, 29.05], [-9.71, 5.83, 28.45], [-9.16, 2.61, 27.78], [-10.22, 3.93, 39.09], [-11.88, 5.56, 39.03], [-5.44, 6.9, 38.65], [-3.72, 5.23, 38.53], [-1.98, 3.53, 38.01], [-3.55, 7.6, 37.56], [-12.23, 5.88, 36.79], [-10.52, 4.22, 36.8], [-4.02, 5.51, 36.29], [-5.71, 7.16, 36.2], [-2.27, 3.77, 35.54], [-3.19, 7.27, 35.08], [-10.21, 3.91, 34.52], [-11.91, 5.57, 34.35], [-5.39, 6.85, 33.92], [-3.7, 5.19, 33.76], [-1.83, 3.4, 33.19], [-3.62, 7.64, 32.67], [-12.2, 5.9, 32.1], [-10.52, 4.23, 31.94], [-4.0, 5.5, 31.51], [-5.69, 7.15, 31.32], [-2.33, 3.81, 30.85], [-3.17, 7.34, 30.2], [-10.27, 3.89, 29.76], [-11.87, 5.56, 29.38], [-5.29, 6.95, 29.02], [-3.65, 5.16, 29.27], [-1.92, 3.39, 28.51], [-1.77, 0.9, 27.62]], "largest_force_eV_per_A": 0.062}, "notes_on_the_results": {"warnings": ["Ca₂Al₂O₅'s bare levels, and so the dipole, are those of its partly filled plane, and may be far from a real surface's. So may the line-up, where the crystals hardly bond.", "The joined cell has rearranged, moving an atom of Ni in Ni₂Si by 1.2 Å, and another search could end elsewhere."]}, "run_times": ["structure search with the learned potential PET-MAD and D3 (234 atoms): 836 s on 16 vCPUs (AMD EPYC).", "r²SCAN+rVV10 potentials and edges of a bulk crystal in our DFT code (18 atoms): 8 s on 16 vCPUs (AMD EPYC).", "HSE06 band edges of a bulk crystal in our DFT code (18 atoms): 14 s on 16 vCPUs (AMD EPYC).", "r²SCAN+rVV10 relaxation of a slab in our DFT code, 7 runs (90 to 234 atoms): 104 to 1,296 s each on 16 vCPUs (Intel Xeon).", "r²SCAN+rVV10 single point of a slab in our DFT code, 3 runs (234 atoms): 260 to 347 s each on 60 vCPUs (AMD EPYC).", "r²SCAN+rVV10 single point of a slab in our DFT code, 4 runs (90 to 144 atoms): 91 to 170 s each on 16 vCPUs (AMD EPYC, Intel Xeon)."]}